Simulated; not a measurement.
{"series": "N₂ molecules in amorphous Ga–Zn oxide (Ga:Zn = 2:1)", "what_changes": "the site", "about": "These values are gathered from the members' own records, and the series may have further members that aren't given here. A pair of members is compared in the methods that have both. The methods disagree on it if two put it in opposite orders, each by more than any stated margin, and it's otherwise too close to tell if one is within that margin. Signs are counted likewise. A percentage is null where the mean size is within the margin. Agreement between methods doesn't show that they're right.", "quantities": [{"quantity": "the barrier of the lowest hop found at charge 0 (N₂ moves to another place), in eV", "methods_and_checks": ["Plane-wave PAW DFT in our DFT code, in periodic amorphous cells of about 72 metal atoms that a learned potential quenched and r²SCAN relaxed. r²SCAN found the structures, and the hybrids are single points there. DD-PBE0 has 1/ε∞ of exact exchange, and HISS is a double range-separated hybrid. Each site is an O that was chosen beside its cell's widest void. \"HSE06, relaxed\" is no single point, but has each structure converged again in HSE06. At each charge DFT relaxed starting structures about the site. Where a first round of those gave a form of the wanted sort, with an even number of electrons, a learned potential proposed more. The lowest form of that sort was taken, which needn't be the lowest in the cell. Where hops were searched, it then settled, step by step, into any lower minimum that it reaches with its charge kept, either over less than 0.2 eV or, if that minimum is no hop away, by a way no higher than its lowest hop. The film wasn't annealed about it. Only whole, neutral N₂ was searched. The first starts lay within about 3.5 Å of the chosen O, and were followed wherever they relaxed to. No dispersion correction was added, which would lower a molecule's energy in the film. Its turning and rattling are treated as harmonic vibrations, which is crude in a wide void. A hop moves the defect by over 1.5 Å, or changes which anions are bonded to each other. It keeps its charge all the way, and in r²SCAN has a barrier back of at least 0.15 eV. Ways on which the charge leaves for a band weren't aimed at, and don't count. A hop may only cross the void that it's in, and leaving that can take several times as much, so the lowest doesn't show how mobile it is. It starts beside its cell's widest void, so the barriers to leaving that are probably higher than those between narrower places. A hop's barrier is r²SCAN's highest saddle over the start, with no zero-point energy or correction for images. Where it has several, those within 0.1 eV of that one were tested too, and some lower ones, as where its prefactor is large. Its rate adds the waiting time over any of them that lengthens the wait by a quarter or more in some method. An untested one may still be the slowest. A rate is along that one way, and counts no time in any minimum but the start. A hop's end may fall further. A single hop may be undone, so these aren't the activation energies of diffusion. A hop is a site's lowest of its sort in r²SCAN, even where the defect would sooner ionise. A site has no value where none of that sort was converged, and may have none where its search suggests a lower one, so those that have one needn't be typical. Nor has it one in a method in which the hop is shallow, with a filled level at its start or a counted saddle over the conduction edge or within 0.3 eV of it. Of a site's hops that end with the same sort of bonds among anions, only the lowest counts, and none does where a lower way was left unjoined. At 14 sites of seven such defects in two compositions, r²SCAN's search was repeated with about twice the starts and paths. Two, of F and Cl in an O's place, found lower starts and hadn't ended. Of the others' 14 lowest barriers, eight stayed within 0.05 eV, and six fell, by 3 to 23%, so a lower hop is often missed. Converged again in cells four times as large, in r²SCAN at the lower cutoff, 13 barriers moved by 0.06 eV (root mean square; 4% of their mean), and one of them by about 20%. Another, which moves 26 atoms, didn't converge there. At the same structures, 94 r²SCAN barriers, none of them O₂'s, differed in VASP by 0.05 eV (root mean square; 4% of their mean), and the oxide ion's by 9%. Against the RPA at the same structures, 131 barriers of F, Cl, N₂ and the oxide ion differed by 8% in r²SCAN, 4% in HSE06, 5% in DD-PBE0 and 14% in HISS (root mean squares, over their mean of 1.3 eV). These defects' prefactors weren't tested, and nor was the harmonic approximation. We know of no measured barrier or rate that is surely this defect's, so these values are unchecked."], "members": [{"member": "cell 1, site 148", "r²SCAN": 1.52, "HSE06": 1.61, "DD-PBE0": 1.54, "HISS": 1.47, "HSE06, relaxed": 1.61}, {"member": "cell 2, site 85", "r²SCAN": 0.72, "HSE06": 0.67, "DD-PBE0": 0.67, "HISS": 0.67, "HSE06, relaxed": 0.68}, {"member": "cell 3, site 163", "r²SCAN": 1.57, "HSE06": 1.67, "DD-PBE0": 1.69, "HISS": 1.79, "HSE06, relaxed": 1.68}, {"member": "cell 4, site 164", "r²SCAN": 1.75, "HSE06": 1.83, "DD-PBE0": 1.84, "HISS": 1.89, "HSE06, relaxed": 1.83}, {"member": "cell 5, site 141", "r²SCAN": 1.76, "HSE06": 1.88, "DD-PBE0": 1.84, "HISS": 1.78, "HSE06, relaxed": 1.88}, {"member": "cell 6, site 140", "r²SCAN": 0.91, "HSE06": 0.93, "DD-PBE0": 0.93, "HISS": 0.94, "HSE06, relaxed": 0.93}, {"member": "cell 7, site 84", "r²SCAN": 1.7, "HSE06": 1.9, "DD-PBE0": 2.0, "HISS": 2.28, "HSE06, relaxed": 1.91}, {"member": "cell 8, site 104", "r²SCAN": 0.8, "HSE06": 0.77, "DD-PBE0": 0.76, "HISS": 0.72, "HSE06, relaxed": 0.77}], "agreement": {"margin": 0.05, "all methods": {"on_each_member's_sign": {"agree": 8, "disagree": 0}, "on_each_pair's_order": {"agree": 22, "disagree": 1, "too_close_to_tell": 5}}, "HSE06 against r²SCAN": {"on_each_member's_sign": {"agree": 8, "disagree": 0}, "on_each_pair's_order": {"agree": 24, "disagree": 0, "too_close_to_tell": 4}, "mean_difference": 0.0662, "mean_absolute_difference_as_percent_of_the_mean_size": 6.4, "mean_absolute_difference_in_changes_between_members_as_percent_of_their_mean_size": 19.0}, "DD-PBE0 against r²SCAN": {"on_each_member's_sign": {"agree": 8, "disagree": 0}, "on_each_pair's_order": {"agree": 24, "disagree": 1, "too_close_to_tell": 3}, "mean_difference": 0.0675, "mean_absolute_difference_as_percent_of_the_mean_size": 6.7, "mean_absolute_difference_in_changes_between_members_as_percent_of_their_mean_size": 24.4}, "HISS against r²SCAN": {"on_each_member's_sign": {"agree": 8, "disagree": 0}, "on_each_pair's_order": {"agree": 22, "disagree": 1, "too_close_to_tell": 5}, "mean_difference": 0.101, "mean_absolute_difference_as_percent_of_the_mean_size": 10.9, "mean_absolute_difference_in_changes_between_members_as_percent_of_their_mean_size": 45.3}, "HSE06, relaxed against r²SCAN": {"on_each_member's_sign": {"agree": 8, "disagree": 0}, "on_each_pair's_order": {"agree": 24, "disagree": 0, "too_close_to_tell": 4}, "mean_difference": 0.07, "mean_absolute_difference_as_percent_of_the_mean_size": 6.5, "mean_absolute_difference_in_changes_between_members_as_percent_of_their_mean_size": 19.2}}}, {"quantity": "the formation energy at charge 0, in eV", "methods_and_checks": ["Plane-wave PAW DFT in our DFT code, in periodic amorphous cells of about 72 metal atoms that a learned potential quenched and r²SCAN relaxed. r²SCAN found the structures, and the hybrids are single points there. DD-PBE0 has 1/ε∞ of exact exchange, and HISS is a double range-separated hybrid. Each site is an O that was chosen beside its cell's widest void. \"HSE06, relaxed\" is no single point, but has each structure converged again in HSE06. At each charge DFT relaxed starting structures about the site. Where a first round of those gave a form of the wanted sort, with an even number of electrons, a learned potential proposed more. The lowest form of that sort was taken, which needn't be the lowest in the cell. Where hops were searched, it then settled, step by step, into any lower minimum that it reaches with its charge kept, either over less than 0.2 eV or, if that minimum is no hop away, by a way no higher than its lowest hop. The film wasn't annealed about it. Only whole, neutral N₂ was searched. The first starts lay within about 3.5 Å of the chosen O, and were followed wherever they relaxed to. No dispersion correction was added, which would lower a molecule's energy in the film. Its turning and rattling are treated as harmonic vibrations, which is crude in a wide void. A formation energy counts from the free molecule at rest. A site that has no such form, as one that traps nothing, has no value. At 30 sites of ten such defects in three compositions, r²SCAN's search was repeated with up to twice the starts and other random shakes. Of their 55 forms, 51 kept their energy within 0.05 eV. The other four differed by 0.3 to 0.5 eV (20 to 35% of r²SCAN's mean gap), two each way, so a search can miss a lower form. In cells four times as large, relaxed again in r²SCAN at the lower cutoff and with no new search, 55 formation energies moved by 0.13 eV, and 39 levels by 0.12 (root mean squares; both about 9% of that gap). Those of charged added O, of two holes and of two trapped electrons moved by up to 0.5. At the same structures, 16 r²SCAN levels differed in VASP by 0.04 eV, and 47 formation energies by 0.08 (root mean squares; 3 and 6% of that gap). No energy or level of this defect in an amorphous film was compared with a measurement, so those and their trends with composition are unchecked."], "members": [{"member": "cell 1, site 148", "r²SCAN": 0.05, "HSE06": 0.34, "DD-PBE0": 0.31, "HISS": 0.27, "HSE06, relaxed": 0.33}, {"member": "cell 2, site 85", "r²SCAN": 0.8, "HSE06": 1.3, "DD-PBE0": 1.29, "HISS": 1.31, "HSE06, relaxed": 1.29}, {"member": "cell 3, site 163", "r²SCAN": 0.95, "HSE06": 1.35, "DD-PBE0": 1.29, "HISS": 1.2, "HSE06, relaxed": 1.35}, {"member": "cell 4, site 164", "r²SCAN": 0.69, "HSE06": 1.04, "DD-PBE0": 0.97, "HISS": 0.88, "HSE06, relaxed": 1.04}, {"member": "cell 5, site 141", "r²SCAN": 0.22, "HSE06": 0.54, "DD-PBE0": 0.51, "HISS": 0.46, "HSE06, relaxed": 0.54}, {"member": "cell 6, site 140", "r²SCAN": 0.51, "HSE06": 0.89, "DD-PBE0": 0.86, "HISS": 0.81, "HSE06, relaxed": 0.89}, {"member": "cell 7, site 84", "r²SCAN": 0.28, "HSE06": 0.6, "DD-PBE0": 0.53, "HISS": 0.41, "HSE06, relaxed": 0.63}, {"member": "cell 8, site 104", "r²SCAN": 0.68, "HSE06": 1.08, "DD-PBE0": 1.04, "HISS": 1.02, "HSE06, relaxed": 1.08}], "agreement": {"margin": 0.05, "all methods": {"on_each_member's_sign": {"agree": 7, "disagree": 0, "too_close_to_tell": 1}, "on_each_pair's_order": {"agree": 25, "disagree": 1, "too_close_to_tell": 2}}, "HSE06 against r²SCAN": {"on_each_member's_sign": {"agree": 7, "disagree": 0, "too_close_to_tell": 1}, "on_each_pair's_order": {"agree": 26, "disagree": 0, "too_close_to_tell": 2}, "mean_difference": 0.37, "mean_absolute_difference_as_percent_of_the_mean_size": 70.8, "mean_absolute_difference_in_changes_between_members_as_percent_of_their_mean_size": 20.2}, "DD-PBE0 against r²SCAN": {"on_each_member's_sign": {"agree": 7, "disagree": 0, "too_close_to_tell": 1}, "on_each_pair's_order": {"agree": 25, "disagree": 0, "too_close_to_tell": 3}, "mean_difference": 0.328, "mean_absolute_difference_as_percent_of_the_mean_size": 62.7, "mean_absolute_difference_in_changes_between_members_as_percent_of_their_mean_size": 23.0}, "HISS against r²SCAN": {"on_each_member's_sign": {"agree": 7, "disagree": 0, "too_close_to_tell": 1}, "on_each_pair's_order": {"agree": 25, "disagree": 1, "too_close_to_tell": 2}, "mean_difference": 0.273, "mean_absolute_difference_as_percent_of_the_mean_size": 52.2, "mean_absolute_difference_in_changes_between_members_as_percent_of_their_mean_size": 34.5}, "HSE06, relaxed against r²SCAN": {"on_each_member's_sign": {"agree": 7, "disagree": 0, "too_close_to_tell": 1}, "on_each_pair's_order": {"agree": 27, "disagree": 0, "too_close_to_tell": 1}, "mean_difference": 0.371, "mean_absolute_difference_as_percent_of_the_mean_size": 71.1, "mean_absolute_difference_in_changes_between_members_as_percent_of_their_mean_size": 19.3}}}]}